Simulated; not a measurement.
{"series": "Fe clusters on bare NiAl(110)", "what_changes": "the number of atoms", "about": "These values are gathered from the members' own records, and the series may have further members that aren't given here. A pair of members is compared in the methods that have both. The methods disagree on it if two put it in opposite orders, each by more than any stated margin, and it's otherwise too close to tell if one is within that margin. Signs are counted likewise. A percentage is null where the mean size is within the margin. Agreement between methods doesn't show that they're right.", "quantities": [{"quantity": "binding of the last atom, against a lone adatom, in eV", "methods_and_checks": ["Slab DFT in our DFT code, on the lowest flat and heaped clusters that a search with learned potentials and DFT found. Each semilocal method relaxed those, and any hybrid's or VASP's values are single points. A positive binding is a gain. One that breaks or much stretches a bond of the slab counts as reacted, and is used only where no other was found, or where most clusters react. A cluster is heaped if an atom sits on top of others, or stands over 1.2 Å above one and clearly further from the slab, so an upright one counts. Any other is called flat, and can be tilted, puckered or even three-dimensional. Either may be a saddle. This method missed our own marks against measurements. In r²SCAN+rVV10, dimers' binding on metals had a median error of 47% (0.09 eV; always guessing the measured median gives 34%), too strong in 6 of 14, with the right sign in 10 of 11 changes over 0.1 eV. Lone atoms' binding, nearly all on metals, had a median error of 26% (0.53 eV; always guessing the measured median gives 15%), too strong in 21 of 26, with the right sign in 48 of 62 changes over 0.1 eV. Whether the flat cluster of six is the lower gave the observed wetting in 50 of 59 pairs, and wrongly said 'wets' in 9 and 'does not wet' in 0, while guessing that metals alone are wetted gets 50. No nitride, silica or passivated face was among these. The search can miss a form's lowest cluster, and the slab, its mesh or a sheet's cell can be too small. A search of twice the effort from another seed, on 25 random pairs whose surface mostly stays intact, ended over 0.1 eV lower for 8 of 129 structures and as much higher for 1 (by at most 1.2 eV, or 11% of that one's binding against free atoms). It found 6 forms that the first hadn't, and missed 3. With a denser mesh (and a metal one layer thicker) or a wider sheet, the binding per atom of 12 clusters of four against free atoms moved by at most 0.09 eV (2%). Heaped less flat moved by at most 0.11 eV (10% of its mean size), but for one case whose new search missed the lowest heap, by 2.0 eV."], "members": [{"member": "2 atoms", "r²SCAN+rVV10": 0.1, "RPBE": 0.12}, {"member": "3 atoms", "r²SCAN+rVV10": 0.44, "RPBE": 0.89}, {"member": "4 atoms", "r²SCAN+rVV10": 0.37, "RPBE": 0.54}, {"member": "5 atoms", "r²SCAN+rVV10": 0.57, "RPBE": 0.7}, {"member": "6 atoms", "r²SCAN+rVV10": 0.58, "RPBE": 0.78}], "agreement": {"margin": 0.05, "RPBE against r²SCAN+rVV10": {"on_each_member's_sign": {"agree": 5, "disagree": 0}, "on_each_pair's_order": {"agree": 7, "disagree": 2, "too_close_to_tell": 1}, "mean_difference": 0.194, "mean_absolute_difference_as_percent_of_the_mean_size": 47.1, "mean_absolute_difference_in_changes_between_members_as_percent_of_their_mean_size": 80.2}}}, {"quantity": "energy per atom over the bulk metal, in eV", "methods_and_checks": ["Slab DFT in our DFT code, on the lowest flat and heaped clusters that a search with learned potentials and DFT found. Each semilocal method relaxed those, and any hybrid's or VASP's values are single points. A positive binding is a gain. One that breaks or much stretches a bond of the slab counts as reacted, and is used only where no other was found, or where most clusters react. A cluster is heaped if an atom sits on top of others, or stands over 1.2 Å above one and clearly further from the slab, so an upright one counts. Any other is called flat, and can be tilted, puckered or even three-dimensional. Either may be a saddle. This method missed our own marks against measurements. In r²SCAN+rVV10, dimers' binding on metals had a median error of 47% (0.09 eV; always guessing the measured median gives 34%), too strong in 6 of 14, with the right sign in 10 of 11 changes over 0.1 eV. Lone atoms' binding, nearly all on metals, had a median error of 26% (0.53 eV; always guessing the measured median gives 15%), too strong in 21 of 26, with the right sign in 48 of 62 changes over 0.1 eV. Whether the flat cluster of six is the lower gave the observed wetting in 50 of 59 pairs, and wrongly said 'wets' in 9 and 'does not wet' in 0, while guessing that metals alone are wetted gets 50. No nitride, silica or passivated face was among these. The search can miss a form's lowest cluster, and the slab, its mesh or a sheet's cell can be too small. A search of twice the effort from another seed, on 25 random pairs whose surface mostly stays intact, ended over 0.1 eV lower for 8 of 129 structures and as much higher for 1 (by at most 1.2 eV, or 11% of that one's binding against free atoms). It found 6 forms that the first hadn't, and missed 3. With a denser mesh (and a metal one layer thicker) or a wider sheet, the binding per atom of 12 clusters of four against free atoms moved by at most 0.09 eV (2%). Heaped less flat moved by at most 0.11 eV (10% of its mean size), but for one case whose new search missed the lowest heap, by 2.0 eV."], "members": [{"member": "2 atoms", "r²SCAN+rVV10": 1.28, "RPBE": 1.33}, {"member": "3 atoms", "r²SCAN+rVV10": 1.15, "RPBE": 1.05}, {"member": "4 atoms", "r²SCAN+rVV10": 1.11, "RPBE": 1.0}, {"member": "5 atoms", "r²SCAN+rVV10": 1.04, "RPBE": 0.93}, {"member": "6 atoms", "r²SCAN+rVV10": 0.99, "RPBE": 0.88}], "agreement": {"margin": 0.04, "RPBE against r²SCAN+rVV10": {"on_each_member's_sign": {"agree": 5, "disagree": 0}, "on_each_pair's_order": {"agree": 9, "disagree": 0, "too_close_to_tell": 1}, "mean_difference": -0.076, "mean_absolute_difference_as_percent_of_the_mean_size": 8.6, "mean_absolute_difference_in_changes_between_members_as_percent_of_their_mean_size": 47.8}}}, {"quantity": "heaped less flat, for the whole cluster (positive if flat is lower), in eV", "methods_and_checks": ["Slab DFT in our DFT code, on the lowest flat and heaped clusters that a search with learned potentials and DFT found. Each semilocal method relaxed those, and any hybrid's or VASP's values are single points. A positive binding is a gain. One that breaks or much stretches a bond of the slab counts as reacted, and is used only where no other was found, or where most clusters react. A cluster is heaped if an atom sits on top of others, or stands over 1.2 Å above one and clearly further from the slab, so an upright one counts. Any other is called flat, and can be tilted, puckered or even three-dimensional. Either may be a saddle. This method missed our own marks against measurements. In r²SCAN+rVV10, dimers' binding on metals had a median error of 47% (0.09 eV; always guessing the measured median gives 34%), too strong in 6 of 14, with the right sign in 10 of 11 changes over 0.1 eV. Lone atoms' binding, nearly all on metals, had a median error of 26% (0.53 eV; always guessing the measured median gives 15%), too strong in 21 of 26, with the right sign in 48 of 62 changes over 0.1 eV. Whether the flat cluster of six is the lower gave the observed wetting in 50 of 59 pairs, and wrongly said 'wets' in 9 and 'does not wet' in 0, while guessing that metals alone are wetted gets 50. No nitride, silica or passivated face was among these. The search can miss a form's lowest cluster, and the slab, its mesh or a sheet's cell can be too small. A search of twice the effort from another seed, on 25 random pairs whose surface mostly stays intact, ended over 0.1 eV lower for 8 of 129 structures and as much higher for 1 (by at most 1.2 eV, or 11% of that one's binding against free atoms). It found 6 forms that the first hadn't, and missed 3. With a denser mesh (and a metal one layer thicker) or a wider sheet, the binding per atom of 12 clusters of four against free atoms moved by at most 0.09 eV (2%). Heaped less flat moved by at most 0.11 eV (10% of its mean size), but for one case whose new search missed the lowest heap, by 2.0 eV."], "members": [{"member": "3 atoms", "r²SCAN+rVV10": 1.78, "RPBE": 1.38}, {"member": "4 atoms", "r²SCAN+rVV10": 0.53, "RPBE": 0.33}, {"member": "5 atoms", "r²SCAN+rVV10": 0.23, "RPBE": -0.04}, {"member": "6 atoms", "r²SCAN+rVV10": 0.03, "RPBE": -0.33}], "agreement": {"margin": 0.05, "RPBE against r²SCAN+rVV10": {"on_each_member's_sign": {"agree": 2, "disagree": 0, "too_close_to_tell": 2}, "on_each_pair's_order": {"agree": 6, "disagree": 0}, "mean_difference": -0.308, "mean_absolute_difference_as_percent_of_the_mean_size": 47.9, "mean_absolute_difference_in_changes_between_members_as_percent_of_their_mean_size": 12.4}}}]}